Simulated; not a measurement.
{"material": "F-43m InAs(110) on C2/m As₂Te₃(201)", "family": "junctions of semiconductors and insulators", "design": {"substrate": "As2Te3", "film": "InAs", "fit": 1}, "method": "One abrupt interface between two stoichiometric slabs in vacuum, at 0 K, with the film strained to the substrate. Indices are on the axes of each space group's standard setting. Each crystal was relaxed beforehand in r²SCAN+rVV10 in VASP. The learned potential PET-MAD ranked its faces and endings, and with D3 chose the arrangement, and but for magnetic metals and some other magnets set the film's thinning and inner displacements and each slab's far face, which DFT holds as they are. r²SCAN+rVV10 in our DFT code (PAW, 480 eV, dipole correction) relaxed up to 6 Å on each side of the interface, and the same atoms of each slab alone, for up to three pairs of endings. The values are those of the pair with the highest work of separation less the cost of its two cuts, which is the potential's less what the bare slabs gain in DFT. Band edges are those of the unstrained bulk crystals in HSE06, plus any spin–orbit shift from r²SCAN in VASP, lined up by the atoms' potentials in each slab's middle, and followed to the interface along any field there.", "check_against_measurements": {"summary": "The valence offsets were compared with published measurements on 103 pairs, whatever face was measured, and the conduction offsets on 40, many of them derived from measured gaps. They were 0.91 and 0.93 eV off (root mean square). Half of the valence offsets were within 0.38 eV, but 19 missed by over 1 eV, and the worst by 3.9 eV. Sorted afterwards, those with a face that is said to be made neutral by a partly filled plane, or with a warning of a field, did no better than predicting no change, and those with a gap of over 6 eV were about 1.2 eV off. The work and the dipole are unchecked. About a fifth of the library was added after this comparison: most of its magnets, ordered alloys and semimetals, every crystal of over 24 atoms, and those with Pr, Nd or a noble gas.", "properties": {"valence offset": {"bar": "missed, with a mean error in a change of 0.92 eV, against a bar of 0.35 and 1.76 for predicting no change", "least_change_taken_as_resolved": "0.95 eV"}, "conduction offset": {"bar": "missed, with a mean error in a change of 0.70 eV, against a bar of 0.35 and 1.42 for predicting no change", "least_change_taken_as_resolved": "0.95 eV"}}}, "known_limit": "Our DFT code often warns that a k-mesh, which is shifted off Γ, lacks the crystal's symmetry. For 107 bulk crystals with that warning, the HSE06 gaps were within 0.1 eV of VASP's. Its effect on the slabs is untested.", "warnings": ["Spin–orbit coupling may close or invert As₂Te₃'s gap, which these edges don't allow for, so they may be out by a few tenths of an eV.", "Nothing tests how far the two crystals would react in time, or whether this interface could be grown. Other faces, endings or oxygen contents can give very different values."], "caution": "Some of these results are doubtful; see the notes after them.", "substrate": {"formula": "As2Te3", "space_group": "C2/m", "lattice_lengths_A": [14.653, 4.022, 10.022], "face": "(201)", "cells_in_the_ending": 1, "outer_planes_before_relaxing": "Te, Te at 0.6 Å, AsTe at 1.3 Å, As at 1.9 Å", "on_the_relaxed_bare_face": "each element's outermost atom lies at a depth of 0.0 Å for Te and 1.4 Å for As", "hse06_gap_eV": 0.67, "r2scan_rvv10_gap_without_spin_orbit_coupling_eV": 0.57, "spin_orbit_coupling_included": true, "bare_ionisation_energy_eV": 4.98, "bare_electron_affinity_eV": 4.31}, "film": {"formula": "InAs", "space_group": "F-43m", "lattice_lengths_A": [6.088, 6.088, 6.088], "face": "(110)", "cells_in_the_ending": 1, "outer_planes_before_relaxing": "InAs, InAs at 2.2 Å", "on_the_relaxed_bare_face": "each element's outermost atom lies at a depth of 0.0 Å for As and 0.7 Å for In", "note": "The lattice lengths are the unstrained crystal's, and the bare levels the strained film's.", "hse06_gap_eV": 0.29, "r2scan_rvv10_gap_without_spin_orbit_coupling_eV": 0.12, "spin_orbit_coupling_included": true, "bare_ionisation_energy_eV": 5.12, "bare_electron_affinity_eV": 4.83}, "fit": "6 cells of InAs(110) on 3 of As₂Te₃(201), with [001] along [010], in 155.4 Å² and 252 atoms; the film is strained by −0.2% and −0.9% in the plane and +0.6% along its normal", "values": {"valence_offset_eV": 0.2, "conduction_offset_eV": -0.18, "work_of_separation_J_per_m2": 0.29, "shortest_distance_across_A": 3.03, "interface_dipole_eV": 0.34, "alignment": "straddling (type I), with the lower conduction edge in InAs and the higher valence edge in InAs"}, "standard_errors": {}, "definitions": {"valence_offset_eV": "The film's valence edge less the substrate's.", "conduction_offset_eV": "The film's conduction edge less the substrate's.", "work_of_separation_J_per_m2": "The energy to part the interface into two relaxed slabs, with the film still strained.", "shortest_distance_across_A": "The shortest distance between an atom of the substrate and one of the film.", "interface_dipole_eV": "How far joining raises the film's levels against the substrate's, from where a common vacuum level puts them."}, "search": ["the learned potential PET-MAD, with D3's dispersion, relaxed 32 placings, and has a work of separation of 0.29 J/m² for this one", "As₂Te₃ ends, before relaxing and in one cell of its face, in Te, Te at 0.6 Å, AsTe at 1.3 Å, As at 1.9 Å", "InAs ends, before relaxing and in one cell of its face, in InAs, InAs at 2.2 Å"], "other_endings": [], "bonding": "shortest distance across 3.03 Å (In–Te, the film's atom first); contacts within 1.17 times their covalent radii and 0.7 Å of both atoms' shortest: In–Te 1.3 per nm² at 3.03–3.04 Å", "structure": {"cell_A": [[-12.065, 0.0, 0.0], [-6.032, -12.884, 0.0], [0.0, 0.0, 60.48]], "symbols": "Te Te As Te As As Te As Te Te Te Te As Te As As Te As Te Te Te Te As Te As As Te As Te Te Te Te As Te As As Te As Te Te Te Te As Te As As Te As Te Te Te Te As Te As As Te As Te Te Te Te As Te As As Te As Te Te Te Te As Te As As Te As Te Te Te Te As Te As As Te As Te Te Te Te As Te As As Te As Te Te Te Te As Te As As Te As Te Te Te Te As Te As As Te As Te Te In As In As In As In As In As In As In As In As In As In As In As In As In As In As In As In As In As In As In As In As In As In As In As In As In As In As In As In As In As In As In As In As In As In As In As In As In As In As In As In As In As In As In As In As In As In As In As In As In As In As In As In As In As In As In As In As In As In As In As In As In As In As In As In As In As In As", "substrate_atoms": 120, "positions_from_the_learned_potential_A": [[-14.07, -12.17, 7.39], [-12.06, -8.79, 7.95], [-12.05, -1.55, 8.69], [-14.08, -5.15, 8.65], [-12.07, -11.18, 9.24], [-14.08, -8.05, 9.83], [-2.0, -1.14, 10.44], [-12.06, -4.76, 10.43], [-14.07, -10.43, 11.13], [-12.06, -7.06, 11.72], [-2.01, -3.83, 13.04], [-12.06, -0.46, 13.68], [-14.08, -6.16, 14.28], [-12.06, -9.83, 14.42], [-12.06, -2.9, 14.96], [-12.06, -12.61, 15.53], [-12.06, -5.69, 16.07], [-14.08, -9.36, 16.21], [-2.01, -2.17, 16.81], [-14.08, -11.69, 17.45], [-12.06, -8.46, 18.72], [-14.08, -5.09, 19.36], [-12.06, -10.79, 19.96], [-12.06, -1.57, 20.1], [-14.08, -7.53, 20.64], [-12.06, -4.36, 21.21], [-14.08, -10.32, 21.75], [-2.01, -1.1, 21.89], [-12.06, -6.8, 22.49], [-2.01, -3.43, 23.13], [-12.04, -0.21, 24.49], [-12.08, -9.72, 25.08], [-12.05, -2.55, 25.71], [-14.04, -6.13, 25.79], [-12.06, -12.16, 26.36], [-14.09, -8.96, 27.02], [-1.97, -2.12, 27.52], [-12.09, -5.68, 27.61], [-13.99, -11.43, 28.2], [-12.04, -7.95, 28.92], [-10.05, -12.17, 7.39], [-8.04, -8.79, 7.95], [-8.03, -1.55, 8.69], [-10.06, -5.15, 8.65], [-8.04, -11.18, 9.24], [-10.06, -8.05, 9.83], [-10.04, -1.14, 10.44], [-8.04, -4.76, 10.43], [-10.05, -10.43, 11.13], [-8.04, -7.06, 11.72], [-10.05, -3.83, 13.04], [-8.04, -0.46, 13.68], [-10.05, -6.16, 14.28], [-8.04, -9.83, 14.42], [-8.04, -2.9, 14.96], [-8.04, -12.61, 15.53], [-8.04, -5.69, 16.07], [-10.05, -9.36, 16.21], [-10.05, -2.17, 16.81], [-10.05, -11.69, 17.45], [-8.04, -8.46, 18.72], [-10.05, -5.09, 19.36], [-8.04, -10.79, 19.96], [-8.04, -1.57, 20.1], [-10.05, -7.53, 20.64], [-8.04, -4.36, 21.21], [-10.05, -10.32, 21.75], [-10.05, -1.1, 21.89], [-8.04, -6.8, 22.49], [-10.05, -3.43, 23.13], [-8.08, -0.26, 24.46], [-8.09, -9.76, 25.05], [-8.05, -2.55, 25.77], [-10.12, -6.13, 25.8], [-8.03, -12.17, 26.4], [-10.03, -9.07, 26.84], [-10.08, -2.16, 27.54], [-7.96, -5.63, 27.35], [-10.09, -11.44, 28.19], [-7.91, -7.92, 28.6], [-6.03, -12.17, 7.39], [-16.08, -8.79, 7.95], [-4.01, -1.55, 8.69], [-6.04, -5.15, 8.65], [-16.09, -11.18, 9.24], [-6.04, -8.05, 9.83], [-6.02, -1.14, 10.44], [-4.02, -4.76, 10.43], [-6.03, -10.43, 11.13], [-4.02, -7.06, 11.72], [-6.03, -3.83, 13.04], [-4.02, -0.46, 13.68], [-6.03, -6.16, 14.28], [-16.09, -9.83, 14.42], [-4.02, -2.9, 14.96], [-16.09, -12.61, 15.53], [-4.02, -5.69, 16.07], [-6.03, -9.36, 16.21], [-6.03, -2.17, 16.81], [-6.03, -11.69, 17.45], [-4.02, -8.46, 18.72], [-6.03, -5.09, 19.36], [-16.09, -10.79, 19.96], [-4.02, -1.57, 20.1], [-6.03, -7.53, 20.64], [-4.02, -4.36, 21.21], [-6.03, -10.32, 21.75], [-6.03, -1.1, 21.89], [-4.02, -6.8, 22.49], [-6.03, -3.43, 23.13], [-3.97, -0.28, 24.46], [-15.97, -9.78, 25.04], [-4.02, -2.55, 25.76], [-6.0, -6.14, 25.57], [-16.07, -12.18, 26.35], [-5.94, -8.97, 26.92], [-6.04, -2.1, 27.55], [-4.08, -5.63, 27.39], [-6.03, -11.35, 28.27], [-4.12, -7.9, 28.74], [-1.9, -3.23, 52.35], [-3.19, -5.38, 53.09], [-4.46, -5.39, 50.75], [-5.98, -3.24, 50.64], [-13.54, -3.24, 48.47], [-3.0, -5.38, 48.53], [-4.47, -5.39, 46.34], [-5.99, -3.24, 46.34], [-7.49, -7.53, 44.17], [-2.97, -5.39, 44.17], [-4.47, -5.39, 42.01], [-5.99, -7.53, 42.01], [-13.52, -3.24, 39.84], [-2.97, -5.39, 39.84], [-4.47, -5.39, 37.68], [-5.99, -3.24, 37.68], [-13.55, -3.23, 35.55], [-3.01, -5.37, 35.47], [-4.4, -5.39, 33.19], [-5.94, -3.24, 33.34], [-1.82, -3.19, 31.64], [-3.08, -5.34, 30.89], [-7.93, -3.23, 52.35], [-9.22, -5.38, 53.09], [-10.5, -5.39, 50.75], [-12.01, -3.24, 50.64], [-7.51, -3.24, 48.47], [-9.04, -5.38, 48.53], [-10.5, -5.39, 46.34], [-12.02, -3.24, 46.34], [-13.52, -7.53, 44.17], [-9.0, -5.39, 44.17], [-10.5, -5.39, 42.01], [-12.02, -7.53, 42.01], [-7.49, -3.24, 39.84], [-9.0, -5.39, 39.84], [-10.5, -5.39, 37.68], [-12.02, -3.24, 37.68], [-7.47, -3.23, 35.52], [-9.02, -5.36, 35.5], [-10.49, -5.36, 33.3], [-12.0, -3.2, 33.41], [-7.9, -3.23, 31.63], [-9.27, -5.32, 30.95], [-7.93, -7.53, 52.35], [-9.22, -9.68, 53.09], [-10.5, -9.68, 50.75], [-12.01, -7.53, 50.64], [-7.51, -7.53, 48.47], [-9.04, -9.68, 48.53], [-10.5, -9.68, 46.34], [-12.02, -7.53, 46.34], [-13.52, -11.83, 44.17], [-9.0, -9.68, 44.17], [-10.5, -9.68, 42.01], [-12.02, -11.83, 42.01], [-7.49, -7.53, 39.84], [-9.0, -9.68, 39.84], [-10.5, -9.68, 37.68], [-12.02, -7.53, 37.68], [-7.48, -7.5, 35.52], [-8.98, -9.67, 35.54], [-10.52, -9.68, 33.41], [-12.0, -7.51, 33.4], [-7.93, -7.48, 31.59], [-9.28, -9.7, 31.12], [-13.96, -7.53, 52.35], [-15.25, -9.68, 53.09], [-16.53, -9.68, 50.75], [-5.98, -7.53, 50.64], [-13.54, -7.53, 48.47], [-15.07, -9.68, 48.53], [-16.53, -9.68, 46.34], [-5.99, -7.53, 46.34], [-7.49, -11.83, 44.17], [-15.04, -9.68, 44.17], [-16.53, -9.68, 42.01], [-5.99, -11.83, 42.01], [-13.52, -7.53, 39.84], [-15.04, -9.68, 39.84], [-16.53, -9.68, 37.68], [-5.99, -7.53, 37.68], [-13.54, -7.5, 35.54], [-15.05, -9.66, 35.52], [-16.53, -9.63, 33.34], [-5.98, -7.49, 33.33], [-13.71, -7.49, 31.43], [-15.17, -9.67, 31.12], [-7.93, -11.82, 52.35], [-3.19, -1.09, 53.09], [-4.46, -1.09, 50.75], [-12.01, -11.83, 50.64], [-7.51, -11.83, 48.47], [-3.0, -1.09, 48.53], [-4.47, -1.09, 46.34], [-12.02, -11.83, 46.34], [-7.49, -3.24, 44.17], [-2.97, -1.09, 44.17], [-4.47, -1.09, 42.01], [-5.99, -3.24, 42.01], [-7.49, -11.83, 39.84], [-2.97, -1.09, 39.84], [-4.47, -1.09, 37.68], [-12.02, -11.83, 37.68], [-7.5, -11.84, 35.54], [-3.0, -1.08, 35.48], [-4.42, -1.09, 33.24], [-12.0, -11.85, 33.41], [-7.85, -11.8, 31.63], [-3.13, -1.06, 30.91], [-13.96, -11.82, 52.35], [-9.22, -1.09, 53.09], [-10.5, -1.09, 50.75], [-5.98, -11.83, 50.64], [-13.54, -11.83, 48.47], [-9.04, -1.09, 48.53], [-10.5, -1.09, 46.34], [-5.99, -11.83, 46.34], [-13.52, -3.24, 44.17], [-9.0, -1.09, 44.17], [-10.5, -1.09, 42.01], [-12.02, -3.24, 42.01], [-13.52, -11.83, 39.84], [-9.0, -1.09, 39.84], [-10.5, -1.09, 37.68], [-5.99, -11.83, 37.68], [-13.55, -11.83, 35.55], [-9.02, -1.1, 35.49], [-10.47, -1.08, 33.26], [-5.95, -11.81, 33.39], [-13.9, -11.86, 31.64], [-9.2, -1.08, 30.92]], "relaxed_positions_A": [[-14.07, -12.17, 7.39], [-12.06, -8.79, 7.95], [-12.05, -1.55, 8.69], [-14.08, -5.15, 8.65], [-12.07, -11.18, 9.24], [-14.08, -8.05, 9.83], [-2.0, -1.14, 10.44], [-12.06, -4.76, 10.43], [-14.07, -10.43, 11.13], [-12.06, -7.06, 11.72], [-2.01, -3.83, 13.04], [-12.06, -0.46, 13.68], [-14.08, -6.16, 14.28], [-12.06, -9.83, 14.42], [-12.06, -2.9, 14.96], [-12.06, -12.61, 15.53], [-12.06, -5.69, 16.07], [-14.08, -9.36, 16.21], [-2.01, -2.17, 16.81], [-14.08, -11.69, 17.45], [-12.06, -8.46, 18.72], [-14.08, -5.09, 19.36], [-12.06, -10.79, 19.96], [-12.06, -1.57, 20.1], [-14.08, -7.53, 20.64], [-12.06, -4.36, 21.21], [-14.08, -10.32, 21.75], [-2.01, -1.1, 21.89], [-12.06, -6.8, 22.49], [-2.01, -3.43, 23.13], [-12.05, -0.18, 24.44], [-12.07, -9.72, 25.06], [-12.05, -2.53, 25.66], [-14.02, -6.21, 25.77], [-12.05, -12.18, 26.35], [-14.07, -8.98, 27.02], [-1.97, -2.07, 27.48], [-12.07, -5.71, 27.59], [-14.01, -11.45, 28.19], [-12.02, -7.96, 28.94], [-10.05, -12.17, 7.39], [-8.04, -8.79, 7.95], [-8.03, -1.55, 8.69], [-10.06, -5.15, 8.65], [-8.04, -11.18, 9.24], [-10.06, -8.05, 9.83], [-10.04, -1.14, 10.44], [-8.04, -4.76, 10.43], [-10.05, -10.43, 11.13], [-8.04, -7.06, 11.72], [-10.05, -3.83, 13.04], [-8.04, -0.46, 13.68], [-10.05, -6.16, 14.28], [-8.04, -9.83, 14.42], [-8.04, -2.9, 14.96], [-8.04, -12.61, 15.53], [-8.04, -5.69, 16.07], [-10.05, -9.36, 16.21], [-10.05, -2.17, 16.81], [-10.05, -11.69, 17.45], [-8.04, -8.46, 18.72], [-10.05, -5.09, 19.36], [-8.04, -10.79, 19.96], [-8.04, -1.57, 20.1], [-10.05, -7.53, 20.64], [-8.04, -4.36, 21.21], [-10.05, -10.32, 21.75], [-10.05, -1.1, 21.89], [-8.04, -6.8, 22.49], [-10.05, -3.43, 23.13], [-8.07, -0.25, 24.44], [-8.07, -9.77, 25.03], [-8.04, -2.55, 25.73], [-10.13, -6.18, 25.76], [-8.02, -12.18, 26.38], [-10.03, -9.09, 26.8], [-10.07, -2.09, 27.47], [-7.97, -5.66, 27.32], [-10.07, -11.45, 28.16], [-7.94, -7.91, 28.63], [-6.03, -12.17, 7.39], [-16.08, -8.79, 7.95], [-4.01, -1.55, 8.69], [-6.04, -5.15, 8.65], [-16.09, -11.18, 9.24], [-6.04, -8.05, 9.83], [-6.02, -1.14, 10.44], [-4.02, -4.76, 10.43], [-6.03, -10.43, 11.13], [-4.02, -7.06, 11.72], [-6.03, -3.83, 13.04], [-4.02, -0.46, 13.68], [-6.03, -6.16, 14.28], [-16.09, -9.83, 14.42], [-4.02, -2.9, 14.96], [-16.09, -12.61, 15.53], [-4.02, -5.69, 16.07], [-6.03, -9.36, 16.21], [-6.03, -2.17, 16.81], [-6.03, -11.69, 17.45], [-4.02, -8.46, 18.72], [-6.03, -5.09, 19.36], [-16.09, -10.79, 19.96], [-4.02, -1.57, 20.1], [-6.03, -7.53, 20.64], [-4.02, -4.36, 21.21], [-6.03, -10.32, 21.75], [-6.03, -1.1, 21.89], [-4.02, -6.8, 22.49], [-6.03, -3.43, 23.13], [-3.99, -0.26, 24.43], [-15.98, -9.74, 25.06], [-4.01, -2.55, 25.73], [-6.01, -6.26, 25.55], [-16.06, -12.17, 26.33], [-5.96, -8.97, 26.91], [-6.03, -2.04, 27.51], [-4.08, -5.65, 27.35], [-6.03, -11.37, 28.25], [-4.1, -7.92, 28.73], [-1.9, -3.21, 52.37], [-3.18, -5.36, 53.1], [-4.46, -5.37, 50.77], [-5.98, -3.22, 50.65], [-13.54, -3.22, 48.48], [-3.0, -5.36, 48.55], [-4.47, -5.37, 46.36], [-5.98, -3.22, 46.36], [-7.48, -7.51, 44.19], [-2.97, -5.37, 44.19], [-4.47, -5.37, 42.02], [-5.98, -7.51, 42.02], [-13.51, -3.22, 39.86], [-2.97, -5.37, 39.86], [-4.47, -5.37, 37.69], [-5.98, -3.22, 37.69], [-13.55, -3.22, 35.57], [-3.01, -5.36, 35.48], [-4.4, -5.37, 33.2], [-5.95, -3.23, 33.36], [-1.84, -3.18, 31.64], [-3.08, -5.33, 30.89], [-7.93, -3.21, 52.37], [-9.21, -5.36, 53.1], [-10.49, -5.37, 50.77], [-12.01, -3.22, 50.65], [-7.51, -3.22, 48.48], [-9.03, -5.36, 48.55], [-10.5, -5.37, 46.36], [-12.02, -3.22, 46.36], [-13.51, -7.51, 44.19], [-9.0, -5.37, 44.19], [-10.5, -5.37, 42.02], [-12.02, -7.51, 42.02], [-7.48, -3.22, 39.86], [-9.0, -5.37, 39.86], [-10.5, -5.37, 37.69], [-12.02, -3.22, 37.69], [-7.47, -3.22, 35.53], [-9.02, -5.35, 35.5], [-10.5, -5.35, 33.3], [-12.01, -3.2, 33.42], [-7.92, -3.22, 31.65], [-9.29, -5.32, 30.95], [-7.93, -7.51, 52.37], [-9.21, -9.66, 53.1], [-10.49, -9.66, 50.77], [-12.01, -7.51, 50.65], [-7.51, -7.51, 48.48], [-9.03, -9.66, 48.55], [-10.5, -9.66, 46.36], [-12.02, -7.51, 46.36], [-13.51, -11.81, 44.19], [-9.0, -9.66, 44.19], [-10.5, -9.66, 42.02], [-12.02, -11.81, 42.02], [-7.48, -7.51, 39.86], [-9.0, -9.66, 39.86], [-10.5, -9.66, 37.69], [-12.02, -7.51, 37.69], [-7.48, -7.49, 35.54], [-8.99, -9.66, 35.55], [-10.52, -9.67, 33.41], [-12.01, -7.5, 33.41], [-7.94, -7.47, 31.63], [-9.28, -9.68, 31.12], [-13.96, -7.51, 52.37], [-15.25, -9.66, 53.1], [-16.52, -9.66, 50.77], [-5.98, -7.51, 50.65], [-13.54, -7.51, 48.48], [-15.06, -9.66, 48.55], [-16.53, -9.66, 46.36], [-5.98, -7.51, 46.36], [-7.48, -11.81, 44.19], [-15.03, -9.66, 44.19], [-16.53, -9.66, 42.02], [-5.98, -11.81, 42.02], [-13.51, -7.51, 39.86], [-15.03, -9.66, 39.86], [-16.53, -9.66, 37.69], [-5.98, -7.51, 37.69], [-13.54, -7.49, 35.55], [-15.04, -9.66, 35.53], [-16.54, -9.63, 33.35], [-5.98, -7.48, 33.36], [-13.71, -7.48, 31.42], [-15.18, -9.67, 31.12], [-7.93, -11.8, 52.37], [-3.18, -1.07, 53.1], [-4.46, -1.07, 50.77], [-12.01, -11.81, 50.65], [-7.51, -11.8, 48.48], [-3.0, -1.07, 48.55], [-4.47, -1.07, 46.36], [-12.02, -11.81, 46.36], [-7.48, -3.22, 44.19], [-2.97, -1.07, 44.19], [-4.47, -1.07, 42.02], [-5.98, -3.22, 42.02], [-7.48, -11.81, 39.86], [-2.97, -1.07, 39.86], [-4.47, -1.07, 37.69], [-12.02, -11.81, 37.69], [-7.5, -11.83, 35.55], [-3.0, -1.08, 35.5], [-4.43, -1.08, 33.24], [-12.0, -11.84, 33.43], [-7.86, -11.8, 31.62], [-3.15, -1.06, 30.9], [-13.96, -11.8, 52.37], [-9.21, -1.07, 53.1], [-10.49, -1.07, 50.77], [-5.98, -11.81, 50.65], [-13.54, -11.8, 48.48], [-9.03, -1.07, 48.55], [-10.5, -1.07, 46.36], [-5.98, -11.81, 46.36], [-13.51, -3.22, 44.19], [-9.0, -1.07, 44.19], [-10.5, -1.07, 42.02], [-12.02, -3.22, 42.02], [-13.51, -11.81, 39.86], [-9.0, -1.07, 39.86], [-10.5, -1.07, 37.69], [-5.98, -11.81, 37.69], [-13.55, -11.83, 35.57], [-9.02, -1.09, 35.51], [-10.47, -1.07, 33.28], [-5.96, -11.81, 33.4], [-13.91, -11.87, 31.67], [-9.22, -1.09, 30.93]], "largest_force_eV_per_A": 0.047}, "notes_on_the_results": {"warnings": ["r²SCAN all but closes InAs's gap, so its edges are less sure."]}, "run_times": ["structure search with the learned potential PET-MAD and D3 (252 atoms): 456 s on 16 vCPUs (AMD EPYC).", "r²SCAN+rVV10 potentials and edges of a bulk crystal in our DFT code, 2 runs (2 to 10 atoms): 4 to 6 s each on 16 vCPUs (AMD EPYC).", "HSE06 band edges of a bulk crystal in our DFT code, 2 runs (2 to 10 atoms): 6 to 19 s each on 16 vCPUs (AMD EPYC).", "r²SCAN+rVV10 relaxation of a slab in our DFT code, 3 runs (120 to 252 atoms): 150 to 1,025 s each on 16 vCPUs (AMD EPYC).", "r²SCAN+rVV10 single point of a slab in our DFT code, 3 runs (120 to 252 atoms): 104 to 680 s each on 16 vCPUs (AMD EPYC, Intel Xeon)."]}